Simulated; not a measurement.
{"series": "Adsorption of ethyl compounds, EtX, on θ-TaN(0001), with a full layer of NH in the places of the next N", "what_changes": "the head group X", "about": "These values are gathered from the members' own records, and the series may have further members that aren't given here. A pair of members is compared in the methods that have both. The methods disagree on it if two put it in opposite orders, each by more than any stated margin, and it's otherwise too close to tell if one is within that margin. Signs are counted likewise. A percentage is null where the mean size is within the margin. Agreement between methods doesn't show that they're right.", "quantities": [{"quantity": "adsorption energy, in eV", "methods_and_checks": ["Plane-wave PAW DFT, with one adsorbate in a periodic slab's cell. A learned potential proposed the poses, r²SCAN+rVV10 relaxed the best, and the other functionals took its lowest structure, which they relaxed again on metals and left as it was elsewhere, so another form may be lower in them. Each value is for the lowest structure found in which the adsorbate stays whole, counted from the clean slab and the free adsorbate, and is negative for binding. A member that reacted in every start, or in effect in its lowest structure, is missing. Reactions weren't searched for and no barrier was calculated, so a member with no remark on a lower product may be only metastable too. Members can also differ in their cell, as each one's coverage shows, and unlike surfaces in their slab's thickness and in how fully they're ended."], "members": [{"member": "C2H6", "note": "1.1 per nm²; no bond to the surface; its class is unchecked against measurements", "r²SCAN+rVV10": -0.24, "rev-vdW-DF2": -0.21, "vdW-DF2": -0.23}, {"member": "EtOH", "note": "1.1 per nm²; hydrogen-bonded; its class is unchecked against measurements", "r²SCAN+rVV10": -0.48, "rev-vdW-DF2": -0.39, "vdW-DF2": -0.36}, {"member": "EtSH", "note": "1.1 per nm²; no bond to the surface; its class is unchecked against measurements", "r²SCAN+rVV10": -0.43, "rev-vdW-DF2": -0.36, "vdW-DF2": -0.37}], "agreement": {"margin": 0.05, "all methods": {"on_each_member's_sign": {"agree": 3, "disagree": 0}, "on_each_pair's_order": {"agree": 2, "disagree": 0, "too_close_to_tell": 1}}, "rev-vdW-DF2 against r²SCAN+rVV10": {"on_each_member's_sign": {"agree": 3, "disagree": 0}, "on_each_pair's_order": {"agree": 2, "disagree": 0, "too_close_to_tell": 1}, "mean_difference": 0.0633, "mean_absolute_difference_as_percent_of_the_mean_size": 16.5, "mean_absolute_difference_in_changes_between_members_as_percent_of_their_mean_size": 25.0}, "vdW-DF2 against r²SCAN+rVV10": {"on_each_member's_sign": {"agree": 3, "disagree": 0}, "on_each_pair's_order": {"agree": 2, "disagree": 0, "too_close_to_tell": 1}, "mean_difference": 0.0633, "mean_absolute_difference_as_percent_of_the_mean_size": 16.5, "mean_absolute_difference_in_changes_between_members_as_percent_of_their_mean_size": 45.8}}}]}